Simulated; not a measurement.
{"formula": "NbBr2F2", "space_group": "Immm", "property": "band gap", "method": {"name": "HSE06, without phonons or spin–orbit coupling, but for the values that name the coupling", "program": "dft", "known_error": "We have no test on such crystals, and in our tests on other compounds of early transition metals HSE06 was usually wider than the measured gap, mostly an edge of absorption, by 0.4 to 1.0 eV."}, "notes": ["Coordinates of k are in the reciprocal axes of the conventional cell."], "caution": "The crystal's structure or ground state is in some doubt; see the notes after the results.", "structure": {"cell": {"a": 6.989, "b": 7.748, "c": 7.855}, "sites": [["Nb", "4e", 0.2148, 0, 0], ["Br", "4i", 0, 0, 0.2644], ["Br", "4j", 0.5, 0, 0.2254], ["F", "8n", 0.2254, 0.2418, 0]], "relaxed_in": "r²SCAN+rVV10", "starting_structure": "a guess, made by putting other elements into another crystal's structure, and relaxing or resizing it with learned potentials"}, "values": {"band_gap_eV": 2.86, "gap_type": "indirect", "valence_top_at": "zone-boundary point k = (0, 0.5, 0.5)", "conduction_bottom_at": "Γ", "least_direct_gap_eV": 3.01, "least_direct_gap_at": "Γ", "band_gap_with_spin_orbit_eV": 2.85}, "ground_state": {"method": "r²SCAN+rVV10", "program": "dft", "energy_above_hull_meV_per_atom": 0, "band_gap_eV": 1.98, "magnetic_order": "none"}, "notes_on_the_results": {"notes": ["The gap with spin–orbit coupling is HSE06's, less the 0.01 eV that the coupling takes from the gap in r²SCAN on this structure.", "The remaining notes are on the crystal's structure and ground state.", "Learned potentials relaxed some other structures of this formula and put them higher, and DFT didn't calculate them, so one may still be lower."]}, "run_times": {"this_property": ["HSE06 single point with band energies (10 atoms, 45 k-points, bands at 6 k-points): 11 s on 16 vCPUs (Intel Xeon).", "r²SCAN single point, 2 runs (10 atoms): 10 s (45 k-points) and 15 s (192 k-points) on 4 vCPUs (Intel Xeon).", "r²SCAN single point with band energies, 2 runs (10 atoms, 45 k-points): 14 s (bands at 52 k-points) and 14 s (bands at 11 k-points) on 4 vCPUs (Intel Xeon).", "r²SCAN+SOC single point with band energies (10 atoms, 45 k-points, with a search for the band edges over many further k-points): 18 s on 16 vCPUs (Intel Xeon).", "Together these used 11 vCPU-minutes.", "Of these, the runs added for a study of the band edges with spin–orbit coupling (methods run: r²SCAN, r²SCAN+SOC) used 8.3 vCPU-minutes.", "A calculation may also rest on runs that weren't added for it."]}}